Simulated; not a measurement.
{"film": "amorphous InGaZnO₄ of low density (5.24 g/cm³)", "defect": "an oxygen vacancy", "series": "Oxygen vacancies in amorphous InGaZnO₄ of low density (5.24 g/cm³), from site to site", "method": "Plane-wave PAW DFT in our DFT code, at the one k-point (¼, ¼, ¼) and at the film's own fixed lattice. r²SCAN found the structures, with the middle of a smooth cutoff at 330 eV in the searches and then at 540 eV. HSE06, DD-PBE0 and HISS are single points at those structures, at 510 eV. DD-PBE0 has 1/ε∞ = 0.307 of exact exchange, by the film's calculated ε∞, and HISS is a double range-separated hybrid. An even number of electrons was relaxed without spin, and then tested for a lower magnetic state in r²SCAN, but in the hybrids only at saddles with a narrow gap. \"HSE06, relaxed\" is no single point, but has each structure converged again in HSE06. At each charge DFT relaxed starting structures about the site, and for a full shell that stayed there a learned potential proposed more. The lowest form at the site was taken, which needn't be the lowest in the cell. Where hops were searched, it then settled, step by step, into any lower minimum that it reaches with its electrons kept, either over less than 0.2 eV or, if that minimum is no hop away, by a way no higher than its lowest hop. Values are for the settled form unless they say otherwise. A vacancy lies at that O site of the perfect film which is left over when all O are matched to those by the least movement, so it can move while trapped electrons stay on some of the same metals. An ionised one often settles at another site, and its main level then includes that move. Annealing, which wasn't done, would let an ionised one find lower sites and the glass close up further about it, and so raise its levels. A hop moves an O or H by over 1.5 Å to another site, or changes what an H is bonded to. It keeps any trapped electrons at every minimum and saddle on its way, and in r²SCAN has a barrier back of at least 0.15 eV. Its barrier is r²SCAN's highest saddle over the start, with no zero-point energy or correction for images. Where it has several, those within 0.1 eV of that one were tested too, and some lower ones, as where its prefactor is large. Its rate adds the waiting time over any of them that lengthens the wait by a quarter or more in some method. An untested one may still be the slowest. A rate is along that one way, and counts no time in any minimum but the start. A hop's end may fall further. A single hop may be undone, so these aren't the activation energies of diffusion. Climbing-image nudged elastic bands (NEBs) ran towards the likeliest neighbouring minima. A saddle was sought at each hump, and any that converged was relaxed down both sides, until saddles, or NEBs with no hump, joined the two ends, or a few rounds had run. The lowest hops found are given, with each sort of end in turn. Rates are from harmonic transition-state theory with quantum modes and no thermal expansion, times Skodje and Truhlar's tunnelling factor for a parabolic barrier. A prefactor is one saddle's rate divided by exp(−barrier/kT), so it includes the zero-point energy, which the barrier leaves out. Every method's rate has r²SCAN's prefactor, in which any other mode within 15 cm⁻¹ of zero counts as 15. The modes are the whole cell's, at the lower cutoff. Structures and charges are r²SCAN's. In, Ga and Zn count as bonded to O within 2.65, 2.35 and 2.5 Å, and to H within 2.45, 2.2 and 2.25. A bond to O is broken or made if it passes that by 0.15 Å on both sides. Coordinates are in Å from the O, the vacant site, the H or the middle of two H.", "film's_making": "The film is modelled by 8 cubic, periodic and stoichiometric cells of 168 atoms, with no surface and no hydrogen of their own. A learned potential cooled each from a melt, at 10 K/ps from 1,900 to 700 K, in a swollen box that it then released, which left it less dense, with wider voids. r²SCAN relaxed the cells to zero pressure, though a cube keeps a shear stress of about 1 GPa, and aged them: it put a vacancy (neutral, and +2) or a proton at each O, or a hydride beside each metal atom, relaxed, undid that and relaxed again, and kept any form that was over 0.04 eV lower with no O–O or metal–metal bond. A wider search can still find lower ones. A sputtered or ALD film isn't made so, and its structure may differ.", "known_errors": "At 34 sites r²SCAN's search was repeated with twice the effort and another seed. Of their 50 lowest barriers, 37 stayed within 0.05 eV. The rest moved by a median of 24%, and three several-fold, mostly as the defect began in another form. At the full cutoff and with opposite finite differences, 12 hops' r²SCAN prefactors moved by 0.08 of a decade (root mean square; 20%), but the harmonic approximation itself wasn't tested. Converged again in cells eight times as large, in r²SCAN at the lower cutoff, 61 barriers moved by 0.10 eV (root mean square; 12% of their mean), and most where the defect rearranges the film widely. Nine more had saddles whose filled level lay over r²SCAN's conduction edge or within 0.3 eV of it, and at least four of those ionised. Even with their electrons kept at the defect, the nine fell by 25% on average (17% in HSE06 at those structures), and two by over 75%. At the same structures, 31 r²SCAN barriers differed in VASP by 0.05 eV (root mean square; 6%). Against the RPA at the same structures, 36 barriers of defects with H were on average 12% lower in r²SCAN, and 7 to 8% in HSE06 and DD-PBE0, while HISS's scattered by 12%. For 24 of bare vacancies, the root mean square difference was 5% in HSE06 and DD-PBE0, 10% in r²SCAN and 14% in HISS. ", "lab_check": "We found no measured barrier or rate that is known to be this defect's, so these values are unchecked. Models of films' anneals and transistors' drift that were built on like calculations have missed their tests against measurements.", "cell": {"atoms": "In24 Ga24 Zn24 O96", "side_Å": 13.43, "film's_density_g/cm³": 5.24}, "site": "cell 1, site 110 (InGaZn), an O that was chosen at random, apart from its cell's others", "charges": [{"charge": "+2", "start": {"vacant_O_site_in_the_perfect_film": {"its_metals_(and_how_many_O_each_has)": "Ga at 1.82 Å (4 O), Zn at 1.90 Å (4 O), In at 2.11 Å (4 O)", "Bader_charge_e": -1.32, "electron's_potential_energy_over_the_mean_at_O_eV": 0.11}}, "search": "10 relaxations at neighbouring places, 25 NEBs and 26 saddles", "hops": [{"hop": "the vacancy moves", "saddles_on_the_way": 2, "at_the_highest": "a rearrangement on the way", "film's_change": {"furthest_move": "O by 2.92 Å", "move_over_0.5_Å": "11 O, 1 Ga, 2 Zn and 3 In", "bonds_broken": "3 In–O, 3 Ga–O and 2 Zn–O", "bonds_made": "2 In–O, 2 Ga–O and 3 Zn–O"}, "saddle": {"its_unstable_mode_moves_most": "O", "moving_O's_metals": "Zn at 1.98 Å (4 O), In at 2.02 Å (5 O), Zn at 2.03 Å (4 O), Zn at 2.48 Å (4 O), In at 2.56 Å (5 O)", "atoms_within_3.5_Å_of_the_moving_O_xyz": "O 0.00 0.00 0.00; Zn 0.55 0.62 -1.80; In -1.23 -1.21 1.04; Zn 1.19 0.86 1.39; Zn -1.04 2.24 0.16; In 1.80 -1.79 -0.31; O 1.29 -1.09 -2.20; O 0.08 0.04 2.79; O 2.69 -0.25 0.81; O 0.74 2.66 0.83; O -0.61 2.21 -1.74; O -2.71 -1.30 -0.42; O 0.54 -2.77 1.18", "imaginary_wavenumber_cm⁻¹": 89}, "end": {"metals_about_the_emptied_site": "In2Ga"}, "end_over_the_start_eV": {"r²SCAN": -1.03, "HSE06": -1.11, "DD-PBE0": -1.14, "HISS": -1.16, "HSE06, relaxed": -1.08}, "barrier_eV": {"r²SCAN": 0.28, "HSE06": 0.41, "DD-PBE0": 0.43, "HISS": 0.5, "HSE06, relaxed": 0.42}, "barrier's_range_across_methods": {"eV": 0.22, "percent_of_their_mean": 54}, "zero-point_change_eV": -0.03, "other_saddles_that_slow_it": [{"over_r²SCAN's_highest_eV": {"r²SCAN": -0.05, "HSE06": -0.06, "DD-PBE0": -0.06, "HISS": -0.05}, "imaginary_wavenumber_cm⁻¹": 60, "zero-point_change_eV": -0.02, "prefactor_THz": {"100 °C": 5.5, "250 °C": 5.1, "400 °C": 4.9}}], "rates": {"100 °C": {"prefactor_THz": 7.1, "log10_of_the_rate_per_second": {"r²SCAN": 8.9, "HSE06": 7.2, "DD-PBE0": 6.9, "HISS": 6.0, "HSE06, relaxed": 7.0}, "range_in_decades": 3.0}, "250 °C": {"prefactor_THz": 6.3, "log10_of_the_rate_per_second": {"r²SCAN": 9.9, "HSE06": 8.7, "DD-PBE0": 8.5, "HISS": 7.8, "HSE06, relaxed": 8.6}, "range_in_decades": 2.1}, "400 °C": {"prefactor_THz": 6.0, "log10_of_the_rate_per_second": {"r²SCAN": 10.5, "HSE06": 9.5, "DD-PBE0": 9.4, "HISS": 8.8, "HSE06, relaxed": 9.5}, "range_in_decades": 1.6}}, "notes": ["Its rates count the other saddle given too, while the barrier and the prefactor beside them are those of r²SCAN's highest alone. A height over it is from single points at both saddles, as the search left them, with spin tested only at a narrow gap. Relaxed HSE06 takes HSE06's."]}, {"hop": "the vacancy moves", "saddles_on_the_way": 1, "film's_change": {"furthest_move": "O by 1.92 Å", "move_over_0.5_Å": "4 O, 1 Ga and 1 Zn", "bonds_broken": "1 In–O, 2 Ga–O and 2 Zn–O", "bonds_made": "1 In–O and 2 Zn–O"}, "saddle": {"its_unstable_mode_moves_most": "O", "moving_O's_metals": "Ga at 1.77 Å (3 O), In at 2.16 Å (4 O), In at 2.45 Å (5 O)", "imaginary_wavenumber_cm⁻¹": 96}, "end": {"metals_about_the_emptied_site": "Ga2Zn"}, "end_over_the_start_eV": {"r²SCAN": -0.03, "HSE06": -0.09, "DD-PBE0": -0.13, "HISS": -0.18, "HSE06, relaxed": -0.08}, "barrier_eV": {"r²SCAN": 0.45, "HSE06": 0.46, "DD-PBE0": 0.47, "HISS": 0.47, "HSE06, relaxed": 0.47}, "barrier's_range_across_methods": {"eV": 0.02, "percent_of_their_mean": 4}, "zero-point_change_eV": -0.02, "rates": {"100 °C": {"prefactor_THz": 390.0, "log10_of_the_rate_per_second": {"r²SCAN": 8.5, "HSE06": 8.4, "DD-PBE0": 8.3, "HISS": 8.2, "HSE06, relaxed": 8.3}, "range_in_decades": 0.3}, "250 °C": {"prefactor_THz": 410.0, "log10_of_the_rate_per_second": {"r²SCAN": 10.3, "HSE06": 10.2, "DD-PBE0": 10.1, "HISS": 10.1, "HSE06, relaxed": 10.1}, "range_in_decades": 0.2}, "400 °C": {"prefactor_THz": 420.0, "log10_of_the_rate_per_second": {"r²SCAN": 11.3, "HSE06": 11.2, "DD-PBE0": 11.1, "HISS": 11.1, "HSE06, relaxed": 11.1}, "range_in_decades": 0.1}}}, {"hop": "the vacancy moves", "saddles_on_the_way": 2, "at_the_highest": "a rearrangement on the way", "film's_change": {"furthest_move": "O by 2.08 Å", "move_over_0.5_Å": "6 O, 1 Ga, 2 In and 3 Zn", "bonds_broken": "3 In–O, 3 Ga–O and 1 Zn–O", "bonds_made": "1 In–O, 1 Ga–O and 4 Zn–O"}, "saddle": {"its_unstable_mode_moves_most": "Ga", "moving_O's_metals": "Zn at 1.92 Å (4 O), Zn at 1.94 Å (4 O), In at 2.02 Å (4 O)", "atoms_within_3.5_Å_of_the_moving_O_xyz": "O 0.00 0.00 0.00; Zn -0.41 -1.54 -1.08; Zn -1.88 0.41 0.26; In 1.06 1.34 1.08; O -2.32 -1.63 -0.40; O -2.07 0.02 2.14; Ga 2.03 -1.57 1.63; O 2.81 0.03 1.26; O 0.81 0.62 2.99; O -0.98 -1.24 -2.94; O -3.07 1.09 -1.07", "imaginary_wavenumber_cm⁻¹": 85}, "end": {"metals_about_the_emptied_site": "In2Zn"}, "end_over_the_start_eV": {"r²SCAN": -0.08, "HSE06": -0.03, "DD-PBE0": 0.0, "HISS": 0.06, "HSE06, relaxed": -0.04}, "barrier_eV": {"r²SCAN": 0.6, "HSE06": 0.64, "DD-PBE0": 0.68, "HISS": 0.72, "HSE06, relaxed": 0.63}, "barrier's_range_across_methods": {"eV": 0.12, "percent_of_their_mean": 19}, "zero-point_change_eV": -0.02, "rates": {"100 °C": {"prefactor_THz": 51.0, "log10_of_the_rate_per_second": {"r²SCAN": 5.6, "HSE06": 5.1, "DD-PBE0": 4.6, "HISS": 3.9, "HSE06, relaxed": 5.2}, "range_in_decades": 1.7}, "250 °C": {"prefactor_THz": 50.0, "log10_of_the_rate_per_second": {"r²SCAN": 7.9, "HSE06": 7.5, "DD-PBE0": 7.2, "HISS": 6.7, "HSE06, relaxed": 7.7}, "range_in_decades": 1.2}, "400 °C": {"prefactor_THz": 50.0, "log10_of_the_rate_per_second": {"r²SCAN": 9.2, "HSE06": 8.9, "DD-PBE0": 8.6, "HISS": 8.3, "HSE06, relaxed": 9.0}, "range_in_decades": 0.9}}}]}, {"charge": "0", "start": {"vacant_O_site_in_the_perfect_film": {"its_metals_(and_how_many_O_each_has)": "Ga at 1.82 Å (4 O), Zn at 1.90 Å (4 O), In at 2.11 Å (4 O)", "Bader_charge_e": -1.32, "electron's_potential_energy_over_the_mean_at_O_eV": 0.11}, "trapped_electrons": {"of_the_highest_filled_level": "Ga with 3 O has 22% (and gains 0.73 e), Zn with 3 O has 19% (and gains 0.40 e)", "closest_of_those_metals": "Ga–Zn at 2.49 Å, against 3.25 in the perfect film"}}, "search": "11 relaxations at neighbouring places, 19 NEBs and 18 saddles", "ionising": "It can give electrons to the conduction band. In r²SCAN the lowest such way found has its top 0.99 eV over the start. That is only an upper bound, and has no rate, since the band lies well over its true edge at this k-point. That way is lower than any hop that was found at this charge, so in r²SCAN it would probably ionise first.", "hops": [{"hop": "the vacancy moves", "saddles_on_the_way": 3, "film's_change": {"furthest_move": "O by 2.50 Å", "move_over_0.5_Å": "3 O, 1 Ga and 1 In", "bonds_broken": "2 In–O and 2 Zn–O", "bonds_made": "2 In–O, 1 Ga–O and 1 Zn–O"}, "saddle": {"its_unstable_mode_moves_most": "O", "moving_O's_metals": "Zn at 1.94 Å (4 O), Zn at 1.99 Å (4 O), In at 2.15 Å (3 O)", "atoms_within_3.5_Å_of_the_moving_O_xyz": "O 0.00 0.00 0.00; Zn -0.25 -1.79 -0.72; Zn -1.82 0.07 0.82; In 0.56 1.58 1.35; In -1.32 2.01 -1.28; O -2.14 -1.83 0.12; O 1.01 0.05 2.89; O -0.79 -1.59 -2.57; Ga 1.89 -1.51 2.06; O -3.06 0.86 -0.63; O 2.38 2.16 0.53; O -1.88 -0.29 2.69", "imaginary_wavenumber_cm⁻¹": 141}, "end": {"metals_about_the_emptied_site": "In2Zn"}, "end_over_the_start_eV": {"r²SCAN": -0.54, "HSE06": -0.52, "DD-PBE0": -0.51, "HISS": -0.5, "HSE06, relaxed": -0.51}, "barrier_eV": {"r²SCAN": 1.0, "HSE06": 1.16, "DD-PBE0": 1.26, "HISS": 1.46, "HSE06, relaxed": 1.16}, "barrier's_range_across_methods": {"eV": 0.46, "percent_of_their_mean": 38}, "zero-point_change_eV": -0.04, "other_saddles_that_slow_it": [{"over_r²SCAN's_highest_eV": {"r²SCAN": -0.06, "HSE06": 0.14, "DD-PBE0": 0.28, "HISS": 0.3}, "imaginary_wavenumber_cm⁻¹": 120, "zero-point_change_eV": -0.06, "prefactor_THz": {"100 °C": 100.0, "250 °C": 79.0, "400 °C": 71.0}}], "rates": {"100 °C": {"prefactor_THz": 19.0, "log10_of_the_rate_per_second": {"DD-PBE0": -6.8}}, "250 °C": {"prefactor_THz": 16.0, "log10_of_the_rate_per_second": {"DD-PBE0": -1.0}}, "400 °C": {"prefactor_THz": 15.0, "log10_of_the_rate_per_second": {"DD-PBE0": 2.3}}}, "notes": ["Its rates count the other saddle given too, while the barrier and the prefactor beside them are those of r²SCAN's highest alone. A height over it is from single points at both saddles, as the search left them, with spin tested only at a narrow gap.", "It has no rate in r²SCAN, HSE06, HISS and relaxed HSE06, where at another of its saddles the highest filled level lies over the conduction edge or within 0.3 eV of it."]}, {"hop": "the vacancy moves", "saddles_on_the_way": 1, "film's_change": {"furthest_move": "O by 3.14 Å", "move_over_0.5_Å": "4 O, 3 In, 1 Zn and 2 Ga", "bonds_broken": "3 In–O, 1 Ga–O and 2 Zn–O", "bonds_made": "1 In–O, 2 Ga–O and 3 Zn–O"}, "saddle": {"its_unstable_mode_moves_most": "O", "moving_O's_metals": "Ga at 1.97 Å (4 O), Zn at 2.10 Å (4 O), In at 2.10 Å (4 O), In at 2.58 Å (6 O)", "atoms_within_3.5_Å_of_the_moving_O_xyz": "O 0.00 0.00 0.00; Ga 1.08 -1.52 -0.61; Zn -1.68 -0.16 -1.25; In 0.17 1.98 -0.69; In -1.15 -1.62 1.64; O -2.57 -0.54 0.41; O 2.63 -0.40 -0.17; O 0.44 -2.58 0.76; Ga 2.31 0.71 1.37; O -1.15 1.42 -2.20; O 1.72 2.46 0.84; O 1.83 2.28 -1.85", "imaginary_wavenumber_cm⁻¹": 128}, "end": {"metals_about_the_emptied_site": "In2Ga"}, "end_over_the_start_eV": {"r²SCAN": -0.58, "HSE06": -0.65, "DD-PBE0": -0.65, "HISS": -0.68, "HSE06, relaxed": -0.65}, "barrier_eV": {"r²SCAN": 1.16, "HSE06": 1.48, "DD-PBE0": 1.69, "HISS": 1.9, "HSE06, relaxed": 1.47}, "barrier's_range_across_methods": {"eV": 0.74, "percent_of_their_mean": 48}, "zero-point_change_eV": -0.06, "rates": {"100 °C": {"prefactor_THz": 92.0, "log10_of_the_rate_per_second": {"DD-PBE0": -8.8}}, "250 °C": {"prefactor_THz": 72.0, "log10_of_the_rate_per_second": {"DD-PBE0": -2.4}}, "400 °C": {"prefactor_THz": 65.0, "log10_of_the_rate_per_second": {"DD-PBE0": 1.2}}}, "notes": ["At the saddle, in r²SCAN, HSE06, HISS and relaxed HSE06, the highest filled level lies over the conduction edge or within 0.3 eV of it, so in a larger cell the band may take its electrons.", "At the saddle, in DD-PBE0 and HISS, two electrons are unpaired, though the structure was found without spin."]}]}], "note_on_the_runs": "A run of rough relaxations has up to four, with the time of all and the steps of the longest.", "run_times": ["rough r²SCAN relaxations of a search, in our DFT code, 6 runs (167 atoms): 157 to 545 s each on 8 vCPUs (AMD EPYC).", "rough r²SCAN bands, with their saddles and descents, in our DFT code, 44 runs (167 atoms): 124 to 2,089 s each on 8 vCPUs (AMD EPYC, Intel Xeon).", "r²SCAN saddle search and single point, in our DFT code, 7 runs (167 atoms): 291 to 815 s each on 8 vCPUs (AMD EPYC, Intel Xeon).", "single points in HSE06, DD-PBE0, HISS, with the search for lower states, in our DFT code, 3 runs (167 atoms): 43 to 58 s each on one H100.", "HSE06 saddle search and single point, in our DFT code, 4 runs (167 atoms): 32 to 39 s each on one H200.", "r²SCAN relaxation and single point, in our DFT code, 5 runs (167 atoms): 263 to 360 s each on 8 vCPUs (AMD EPYC, Intel Xeon).", "single points in HSE06, DD-PBE0, HISS, with the search for lower states, in our DFT code, 7 runs (167 atoms): 39 to 278 s each on one H200.", "HSE06 relaxation and single point, in our DFT code, 4 runs (167 atoms): 26 to 32 s each on one H200.", "the whole cell's rough r²SCAN force constants, by finite differences, in our DFT code, 6 runs (167 atoms): 163 to 185 s each on one H200.", "HSE06 saddle search and single point, in our DFT code (167 atoms): 40 s on one H100.", "HSE06 relaxation and single point, in our DFT code (167 atoms): 23 s on one H100.", "the whole cell's rough r²SCAN force constants, by finite differences, in our DFT code, 4 runs (167 atoms): 183 to 290 s each on one H100.", "single points in r²SCAN, HSE06, DD-PBE0, HISS, with the search for lower states, in our DFT code, 7 runs (167 atoms): 46 to 206 s each on one H100."]}